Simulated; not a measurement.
{"formula": "CaRhIr2B2", "space_group": "Cmmm", "property": "plasma frequency and Fermi velocity", "method": {"name": "r²SCAN", "program": "The DFT code and BoltzTraP2 26.3.1", "known_error": "In our tests on 28 metals, its plasma frequencies missed the measured ones by 13% in the median and were mostly too high, most of all in the magnets Fe and FeSn, at 1.7 and 2.6 times the measured."}, "notes": ["BoltzTraP2 interpolated the bands from 1102 irreducible k-points. The sums over the Fermi surface are at 300 K, without spin–orbit coupling. The plasma frequency is Drude's, unscreened. All electrons are taken to have one mean free path λ, which isn't calculated. Correlations that make electrons heavier are left out."], "structure": {"cell": {"a": 5.606, "b": 9.66, "c": 2.92}, "sites": [["Ca", "2a", 0, 0, 0], ["Rh", "2c", 0.5, 0, 0.5], ["Ir", "4f", 0.25, 0.25, 0.5], ["B", "4i", 0, 0.3325, 0]], "relaxed_in": "r²SCAN", "starting_structure": "a guess, made by putting other elements into another crystal's structure, and relaxing or resizing it with learned potentials"}, "values": {"plasma_frequency_eV": 4.09, "rms_fermi_velocity_1e5_m_per_s": 7.06, "resistivity_times_mean_free_path_1e-16_ohm_m2": 21.4, "lowest_plasma_frequency_eV": 3.92, "highest_plasma_frequency_eV": 4.36, "resistivity_times_mean_free_path_along_best_axis_1e-16_ohm_m2": 19.1, "resistivity_times_mean_free_path_along_worst_axis_1e-16_ohm_m2": 23.2}, "ground_state": {"method": "r²SCAN", "program": "dft", "energy_above_hull_meV_per_atom": 14, "magnetic_order": "none"}, "notes_on_the_results": {"notes": ["The plasma frequency is 4.36 eV along c, 3.99 along a and 3.92 along b, with a root mean square of 4.09. On their own k-mesh, these sums have 0.17 states per eV and atom at the Fermi level.", "The resistivity times λ is 19.1 × 10⁻¹⁶ Ω m² along c, 22.5 along a and 23.2 along b, with a harmonic mean of 21.4."]}, "run_times": {"this_property": ["r²SCAN single point with band energies, 3 runs (6 atoms, 540 k-points): from 12 s (bands at 176 k-points) to 17 s (bands at 320 k-points) on 4 vCPUs (AMD EPYC), summing to 46 s.", "r²SCAN single point with band energies, 2 runs (6 atoms, 540 k-points): 10 s (bands at 430 k-points) and 19 s (bands at 1,102 k-points) on 16 vCPUs (AMD EPYC).", "BoltzTraP2, band interpolation and Boltzmann transport, 3 runs (6 atoms, 2 bands): from 7 s (176 irreducible k-points) to 12 s (1,102 irreducible k-points) on 4 vCPUs (AMD EPYC), summing to 26 s.", "Together these used 13 vCPU-minutes."]}}